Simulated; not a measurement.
{"series": "Diffusion of Si along the Σ19 (116)[1-10] symmetric tilt boundary of metals", "what_changes": "the host", "about": "These values are gathered from the members' own records, and the series may have further members that aren't given here. A pair of members is compared in the methods that have both. The methods disagree on it if two put it in opposite orders, each by more than any stated margin, and it's otherwise too close to tell if one is within that margin. Signs are counted likewise. A percentage is null where the mean size is within the margin. Agreement between methods doesn't show that they're right.", "quantities": [{"quantity": "activation energy in the easiest direction, in eV", "methods_and_checks": ["r²SCAN forms and saddles in the DFT code, from a learned potential's search, with the other methods as single points on those structures, scaled to their own lattices. They're at 0 K, with one defect in a small periodic cell. Each activation energy counts from the lowest state in its own cell, so a boundary that binds the mover can have a higher one than the crystal and still carry more. H, B, C, N and O were made to travel only as interstitials. This sort missed its lab check, of activation energies in metals. Differences between guests in one metal were off by 0.41 eV, or 148% of their measured size. Differences between metals' self-diffusion were off by 0.50 eV, or 54% of their measured size. Most guests' measurements are of the triple product, which includes segregation, and were compared with the route's top over the guest in the perfect crystal. The median of three of our higher-energy boundaries stood for a polycrystal. Each was taken in its easiest direction, though a real polycrystal needs the harder ones too."], "members": [{"member": "Mo (bcc)", "note": "For Si in place of Mo, with one Mo vacancy, at the boundary: in this narrow cell it can travel through its periodic image, by a closed row of displaced atoms or by leaving a part of itself behind, which is no lone defect's route. Such forms, and the hops whose proposed paths do so, were set aside. ", "r²SCAN": 1.53, "PBEsol": 1.51, "RPBE": 1.39}, {"member": "W (bcc)", "r²SCAN": 1.63, "PBEsol": 1.6, "RPBE": 1.48}], "agreement": {"margin": 0.05, "all methods": {"on_each_member's_sign": {"agree": 2, "disagree": 0}, "on_each_pair's_order": {"agree": 1, "disagree": 0}}, "PBEsol against r²SCAN": {"on_each_member's_sign": {"agree": 2, "disagree": 0}, "on_each_pair's_order": {"agree": 1, "disagree": 0}, "mean_difference": -0.025, "mean_absolute_difference_as_percent_of_the_mean_size": 1.6, "mean_absolute_difference_in_changes_between_members_as_percent_of_their_mean_size": 10.0}, "RPBE against r²SCAN": {"on_each_member's_sign": {"agree": 2, "disagree": 0}, "on_each_pair's_order": {"agree": 1, "disagree": 0}, "mean_difference": -0.145, "mean_absolute_difference_as_percent_of_the_mean_size": 9.2, "mean_absolute_difference_in_changes_between_members_as_percent_of_their_mean_size": 10.0}}}, {"quantity": "segregation energy of the lowest state, in eV (negative where it's bound)", "methods_and_checks": ["r²SCAN forms and saddles in the DFT code, from a learned potential's search, with the other methods as single points on those structures, scaled to their own lattices. They're at 0 K, with one defect in a small periodic cell. Each activation energy counts from the lowest state in its own cell, so a boundary that binds the mover can have a higher one than the crystal and still carry more. H, B, C, N and O were made to travel only as interstitials. This sort missed its lab check, of activation energies in metals. Differences between guests in one metal were off by 0.41 eV, or 148% of their measured size. Differences between metals' self-diffusion were off by 0.50 eV, or 54% of their measured size. Most guests' measurements are of the triple product, which includes segregation, and were compared with the route's top over the guest in the perfect crystal. The median of three of our higher-energy boundaries stood for a polycrystal. Each was taken in its easiest direction, though a real polycrystal needs the harder ones too."], "members": [{"member": "Mo (bcc)", "note": "For Si in place of Mo, with one Mo vacancy, at the boundary: in this narrow cell it can travel through its periodic image, by a closed row of displaced atoms or by leaving a part of itself behind, which is no lone defect's route. Such forms, and the hops whose proposed paths do so, were set aside. ", "r²SCAN": -1.62, "PBEsol": -1.51, "RPBE": -1.49}, {"member": "W (bcc)", "r²SCAN": -2.26, "PBEsol": -2.06, "RPBE": -2.05}], "agreement": {"margin": 0.05, "all methods": {"on_each_member's_sign": {"agree": 2, "disagree": 0}, "on_each_pair's_order": {"agree": 1, "disagree": 0}}, "PBEsol against r²SCAN": {"on_each_member's_sign": {"agree": 2, "disagree": 0}, "on_each_pair's_order": {"agree": 1, "disagree": 0}, "mean_difference": 0.155, "mean_absolute_difference_as_percent_of_the_mean_size": 8.0, "mean_absolute_difference_in_changes_between_members_as_percent_of_their_mean_size": 14.1}, "RPBE against r²SCAN": {"on_each_member's_sign": {"agree": 2, "disagree": 0}, "on_each_pair's_order": {"agree": 1, "disagree": 0}, "mean_difference": 0.17, "mean_absolute_difference_as_percent_of_the_mean_size": 8.8, "mean_absolute_difference_in_changes_between_members_as_percent_of_their_mean_size": 12.5}}}, {"quantity": "activation energy in the easiest direction less the perfect crystal's, in eV", "methods_and_checks": ["r²SCAN forms and saddles in the DFT code, from a learned potential's search, with the other methods as single points on those structures, scaled to their own lattices. They're at 0 K, with one defect in a small periodic cell. Each activation energy counts from the lowest state in its own cell, so a boundary that binds the mover can have a higher one than the crystal and still carry more. H, B, C, N and O were made to travel only as interstitials. This sort missed its lab check, of activation energies in metals. Differences between guests in one metal were off by 0.41 eV, or 148% of their measured size. Differences between metals' self-diffusion were off by 0.50 eV, or 54% of their measured size. Most guests' measurements are of the triple product, which includes segregation, and were compared with the route's top over the guest in the perfect crystal. The median of three of our higher-energy boundaries stood for a polycrystal. Each was taken in its easiest direction, though a real polycrystal needs the harder ones too."], "members": [{"member": "Mo (bcc)", "note": "For Si in place of Mo, with one Mo vacancy, at the boundary: in this narrow cell it can travel through its periodic image, by a closed row of displaced atoms or by leaving a part of itself behind, which is no lone defect's route. Such forms, and the hops whose proposed paths do so, were set aside. ", "r²SCAN": -2.71, "PBEsol": -2.56, "RPBE": -2.4}, {"member": "W (bcc)", "r²SCAN": -3.62, "PBEsol": -3.38, "RPBE": -3.21}], "agreement": {"margin": 0.05, "all methods": {"on_each_member's_sign": {"agree": 2, "disagree": 0}, "on_each_pair's_order": {"agree": 1, "disagree": 0}}, "PBEsol against r²SCAN": {"on_each_member's_sign": {"agree": 2, "disagree": 0}, "on_each_pair's_order": {"agree": 1, "disagree": 0}, "mean_difference": 0.195, "mean_absolute_difference_as_percent_of_the_mean_size": 6.2, "mean_absolute_difference_in_changes_between_members_as_percent_of_their_mean_size": 9.9}, "RPBE against r²SCAN": {"on_each_member's_sign": {"agree": 2, "disagree": 0}, "on_each_pair's_order": {"agree": 1, "disagree": 0}, "mean_difference": 0.36, "mean_absolute_difference_as_percent_of_the_mean_size": 11.4, "mean_absolute_difference_in_changes_between_members_as_percent_of_their_mean_size": 11.0}}}, {"quantity": "activation energy of that mover's dilute flux in the easiest direction less the perfect crystal's, in eV (with the segregation energy counted)", "methods_and_checks": ["r²SCAN forms and saddles in the DFT code, from a learned potential's search, with the other methods as single points on those structures, scaled to their own lattices. They're at 0 K, with one defect in a small periodic cell. Each activation energy counts from the lowest state in its own cell, so a boundary that binds the mover can have a higher one than the crystal and still carry more. H, B, C, N and O were made to travel only as interstitials. This sort missed its lab check, of activation energies in metals. Differences between guests in one metal were off by 0.41 eV, or 148% of their measured size. Differences between metals' self-diffusion were off by 0.50 eV, or 54% of their measured size. Most guests' measurements are of the triple product, which includes segregation, and were compared with the route's top over the guest in the perfect crystal. The median of three of our higher-energy boundaries stood for a polycrystal. Each was taken in its easiest direction, though a real polycrystal needs the harder ones too."], "members": [{"member": "Mo (bcc)", "note": "For Si in place of Mo, with one Mo vacancy, at the boundary: in this narrow cell it can travel through its periodic image, by a closed row of displaced atoms or by leaving a part of itself behind, which is no lone defect's route. Such forms, and the hops whose proposed paths do so, were set aside. ", "r²SCAN": -4.33, "PBEsol": -4.08, "RPBE": -3.88}, {"member": "W (bcc)", "r²SCAN": -5.88, "PBEsol": -5.45, "RPBE": -5.26}], "agreement": {"margin": 0.05, "all methods": {"on_each_member's_sign": {"agree": 2, "disagree": 0}, "on_each_pair's_order": {"agree": 1, "disagree": 0}}, "PBEsol against r²SCAN": {"on_each_member's_sign": {"agree": 2, "disagree": 0}, "on_each_pair's_order": {"agree": 1, "disagree": 0}, "mean_difference": 0.34, "mean_absolute_difference_as_percent_of_the_mean_size": 6.7, "mean_absolute_difference_in_changes_between_members_as_percent_of_their_mean_size": 11.6}, "RPBE against r²SCAN": {"on_each_member's_sign": {"agree": 2, "disagree": 0}, "on_each_pair's_order": {"agree": 1, "disagree": 0}, "mean_difference": 0.535, "mean_absolute_difference_as_percent_of_the_mean_size": 10.5, "mean_absolute_difference_in_changes_between_members_as_percent_of_their_mean_size": 11.0}}}]}